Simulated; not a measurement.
{"property": "segregation of a dopant, solute or vacancy to a planar fault", "host": "Rh", "host_structure": "fcc", "fault": "top of the slip by 1/6[1 1 -2] on (1 1 1)", "guest": "In on a site of Rh", "series": ["Guests on sites of Rh at the top of the slip by 1/6[1 1 -2] on (1 1 1) in fcc Rh"], "definition": "A segregation energy is that of the cell with the guest at a site, less that with it at the reference, 9.9 Å from the fault's middle. A negative one means that the fault binds the guest. The crystal has slipped by 0.56 of the vector, where its energy is highest, so a negative one lowers the barrier to slip.", "method": "r²SCAN, with plane waves and PAW, in a fixed periodic cell of 120 sites, in which the faults lie 22 Å apart and the guest 9.3 Å from its images. The learned potential PET-MAD, which knows no charge, relaxed 15 starts, with the guest or its neighbours pushed off each site. r²SCAN relaxed every atom, from each ideal site, keeping each start's symmetry, with each atomic plane's centre held sideways. The plane waves faded out smoothly about a cutoff of 450 eV, with Gaussian smearing of 0.2 eV, and energies are taken to zero width. It was relaxed on 4×4×1 k-points, and its energy is on 7×7×2. The DFT code's search for lower electronic states ran on each final structure, on the coarser mesh, and included magnetic ones. PBEsol and RPBE repeated the main sites as single points on r²SCAN's structures, at 360 and 360 eV. The structures were scaled by 0.995 for PBEsol and 1.014 for RPBE, which brings the pure host to that functional's own volume. There is no spin–orbit coupling, and no vibration or temperature. Neighbours are listed out to 3.28 Å, or to 1.22 times the nearest one's distance if that is more.", "known_errors": "These segregation energies haven't been checked against measurements. Wider or longer cells, or denser k-meshes, moved the energies of ten substitutional solutes in nonmagnetic elemental metals by 0.005 eV (5%) on average, and at most by 0.02. Larger cells weren't tried in compounds. A search with three times the starts and no symmetry changed one of 13 cases drawn at random, none of them an interstitial, by over 0.01 eV. That was Ni in TiN, by 0.06, which can leave its site in several directions. A metal's expansion is an estimate, corrected by the finer mesh's stress and a guessed stiffness, and can differ by 0.05 Å from its relaxed structure's.", "segregation_energy_on_the_site_nearest_the_fault's_middle_eV": {"r2SCAN": -0.181, "PBEsol": -0.2, "RPBE": -0.173}, "agreement": "The methods agree on the sign. They span 0.027, or 15% of their mean size.", "sites": [{"height_ang": -1.14, "segregation_energy_eV": {"r2SCAN": -0.181, "PBEsol": -0.2, "RPBE": -0.173}, "r2SCAN": {"without_the_guest": {"neighbours_ang": "2 Rh at 2.649, 3 Rh at 2.680, 6 Rh at 2.688, 1 Rh at 3.193", "bader_charge_e": -0.01}, "neighbours_ang": "2 Rh at 2.688, 4 Rh at 2.732, 2 Rh at 2.735, 2 Rh at 2.756, 1 Rh at 2.774, 1 Rh at 3.153", "move_off_the_site_ang": 0.05, "bader_charge_e": 0.79, "segregation_on_the_coarser_mesh_eV": -0.178}}, {"height_ang": -3.32, "segregation_energy_eV": {"r2SCAN": -0.041, "PBEsol": -0.026, "RPBE": -0.028}, "r2SCAN": {"without_the_guest": {"neighbours_ang": "3 Rh at 2.680, 9 Rh at 2.687", "bader_charge_e": 0.01}, "neighbours_ang": "6 Rh at 2.727, 2 Rh at 2.732, 1 Rh at 2.741, 2 Rh at 2.750, 1 Rh at 2.754", "move_off_the_site_ang": 0.02, "bader_charge_e": 0.82, "segregation_on_the_coarser_mesh_eV": -0.056}}, {"height_ang": -5.52, "segregation_energy_eV": {"r2SCAN": 0.043}, "r2SCAN": {"without_the_guest": {"neighbours_ang": "12 Rh at 2.687", "bader_charge_e": 0.0}, "neighbours_ang": "5 Rh at 2.728, 1 Rh at 2.731, 5 Rh at 2.742, 1 Rh at 2.745", "move_off_the_site_ang": 0.0, "bader_charge_e": 0.81, "segregation_on_the_coarser_mesh_eV": 0.037}}, {"height_ang": -7.71, "segregation_energy_eV": {"r2SCAN": 0.017}, "r2SCAN": {"without_the_guest": {"neighbours_ang": "12 Rh at 2.688", "bader_charge_e": 0.0}, "neighbours_ang": "6 Rh at 2.730, 6 Rh at 2.743", "move_off_the_site_ang": 0.0, "bader_charge_e": 0.81, "segregation_on_the_coarser_mesh_eV": 0.013}}, {"height_ang": -9.91, "role": "the reference", "stands_at_eV": 0.0, "r2SCAN": {"without_the_guest": {"neighbours_ang": "12 Rh at 2.688", "bader_charge_e": 0.0}, "neighbours_ang": "6 Rh at 2.729, 6 Rh at 2.743", "move_off_the_site_ang": 0.0, "bader_charge_e": 0.81}}], "change_in_the_fault's_energy_for_each_percent_of_those_sites_mJ_per_m2": {"about": "It's an estimate for dilute guests spread at random, with no segregation. One part sums the energies on the 6 atomic planes of Rh nearest the fault, and is uncertain by about 2.6, from the reference alone. The other is from the fault's own stress, as each per cent changes the lattice by +0.129%, taken as alike along all axes.", "r2SCAN": -9.6, "its_parts": {"from_the_sites": -9.2, "from_the_lattice": -0.4}}, "relaxation_volume_at_the_reference_from_the_cell's_pressure_r2SCAN_ang3": 5.3, "clean_fault_r2SCAN": {"energy_mJ_per_m2": 496, "expansion_along_the_normal_ang": 0.06, "volume_for_each_site_ang3": 13.77}, "perfect_crystal_r2SCAN": {"space_group": "Fm-3m (225)", "unstrained_cell_to_which_the_indices_refer": {"a_ang": 3.801, "b_ang": 3.801, "c_ang": 3.801, "alpha": 90.0, "beta": 90.0, "gamma": 90.0}, "bulk_modulus_at_fixed_shape_and_sites_GPa": 281}, "structures_r2SCAN": {"about": "The atoms are those nearest the guest, in Å from it, with z along the fault's normal.", "cell_ang": [[8.063, -4.655, 0.0], [0.0, 9.311, 0.0], [-0.591, 1.21, 22.007]], "at_a_height_of_-1.14_ang": ["In 0.000 0.000 0.000", "Rh -0.610 1.250 2.299", "Rh 0.777 -1.154 2.301", "Rh 2.730 0.003 -0.044", "Rh 1.368 2.364 -0.045", "Rh -1.362 -2.369 -0.053", "Rh -2.732 0.005 -0.055", "Rh 1.354 -2.376 -0.041", "Rh -1.381 2.360 -0.044", "Rh 1.358 -0.789 -2.263", "Rh -0.005 1.572 -2.265", "Rh -1.368 -0.789 -2.280", "Rh -1.935 -1.116 2.225", "Rh 2.083 1.203 2.241", "Rh 2.677 1.546 -2.232", "Rh -0.002 -3.099 -2.230", "Rh -2.685 1.549 -2.230", "Rh -0.593 -3.450 2.238", "Rh -3.285 1.214 2.238", "Rh 0.750 3.535 2.239", "Rh 3.436 -1.117 2.241", "Rh -0.595 -0.343 4.423", "Rh 2.093 -3.453 2.244", "Rh -1.944 3.539 2.244", "Rh -0.004 4.645 -0.049", "Rh 4.020 -2.326 -0.047", "Rh 4.031 -0.780 -2.239", "Rh -1.344 3.880 -2.240", "Rh 2.688 -3.105 -2.239", "Rh -2.695 -3.106 -2.241"], "at_the_reference": ["In 0.000 0.000 0.000", "Rh -1.365 -2.362 0.000", "Rh 1.365 -2.362 0.001", "Rh 1.365 2.364 -0.001", "Rh 2.729 0.001 0.000", "Rh -2.729 0.001 -0.001", "Rh -1.365 2.364 -0.001", "Rh 1.367 -0.787 -2.243", "Rh -1.366 0.790 2.242", "Rh -1.367 -0.789 -2.243", "Rh 0.000 -1.578 2.243", "Rh 1.369 0.792 2.243", "Rh 0.000 1.580 -2.243", "Rh -2.682 -1.547 2.195", "Rh 0.000 -3.096 -2.195", "Rh 2.681 -1.547 2.195", "Rh 2.682 1.549 -2.195", "Rh -2.681 1.549 -2.195", "Rh -0.001 3.098 2.194", "Rh -4.031 -2.326 0.000", "Rh 0.000 -4.654 -0.001", "Rh -4.031 2.329 0.000", "Rh -2.693 -3.104 -2.202", "Rh 2.693 3.105 2.202", "Rh 4.036 -0.780 -2.201", "Rh 1.343 -3.885 2.202", "Rh 2.694 -3.104 -2.202", "Rh -4.036 0.782 2.201", "Rh -2.694 3.105 2.201", "Rh -1.342 3.886 -2.203"]}, "run_times": ["r²SCAN relaxation of the perfect crystal, in the DFT code (1 atoms): 13 s on 8 vCPUs (AMD EPYC).", "r²SCAN single points of the perfect crystal, in the DFT code (10 atoms): 175 s on 8 vCPUs (AMD EPYC).", "r²SCAN relaxations and single points along a slip, in the DFT code, 2 runs (10 atoms): 179 to 1,861 s each on 16 vCPUs (AMD EPYC).", "a search of a guest's sites and forms on the learned potential PET-MAD (120 atoms): 35 s on 16 vCPUs (Intel Xeon).", "r²SCAN runs of the wide cell without a guest, in the DFT code, 2 runs (120 atoms): 200 to 1,125 s each on 16 vCPUs (AMD EPYC).", "r²SCAN relaxation and single point of a guest at one site, in the DFT code, 5 runs (120 atoms): 1,674 to 4,914 s each on 16 vCPUs (AMD EPYC, Intel Xeon).", "PBEsol search for the perfect crystal's volume, in the DFT code (1 atoms): 7 s on 8 vCPUs (AMD EPYC).", "PBEsol single points on r²SCAN's structures, in the DFT code, 3 runs (120 atoms): 1,030 to 2,821 s each on 16 vCPUs (Intel Xeon).", "RPBE search for the perfect crystal's volume, in the DFT code (1 atoms): 8 s on 8 vCPUs (AMD EPYC).", "RPBE single points on r²SCAN's structures, in the DFT code, 3 runs (120 atoms): 926 to 2,018 s each on 16 vCPUs (Intel Xeon, Intel Xeon 6975P-C)."]}